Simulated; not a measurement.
{"series": "Selective deposition: MoO₂Cl₂ [dichlorodioxomolybdenum] on a layer of each inhibitor on amorphous MoO₃ with 4.1 OH per nm² (a model of molybdenum's native oxide)", "what_changes": "the inhibitor", "about": "These values are gathered from the members' own records, and the series may have further members that aren't given here. A pair of members is compared in the methods that have both. The methods disagree on it if two put it in opposite orders, each by more than any stated margin, and it's otherwise too close to tell if one is within that margin. Signs are counted likewise. A percentage is null where the mean size is within the margin. Agreement between methods doesn't show that they're right.", "quantities": [{"quantity": "the whole precursor's adsorption energy on the full layer, in eV", "methods_and_checks": ["Plane-wave PAW DFT on slabs in the DFT code. Learned potentials proposed the structures, r²SCAN+rVV10 converged them, and any other method is a single point on those. Energies have no zero-point terms. Each member has the fastest of its searched reactions, by transition-state theory at 250 °C and 10 Pa, so the sort can change along the series. A product can fall back until its by-product leaves, or until a further step uses it up, which is assumed to take a second. An H atom that splits off an arriving molecule on a metal is assumed not to return. The layer is one packing in a small periodic cell, on an ideal slab, and a missing molecule repeats in every cell. A real layer has a range of gaps, and boundaries and dirt, and can spread aside to make room. A co-reactant can also change it, as by hydrolysing a silane's remaining ligands. So these numbers don't say whether a real film grows. No barrier in a layer has been checked against a measurement. Forty cases on layers were searched again, from another seed and with twice the effort. In r²SCAN+rVV10, 76 bound states moved by 0.06 eV on average (5% of the binding), and three were lower by 0.2 to 0.9 eV. 126 reactions' tops moved by 0.15 eV (13% of their mean distance from the gas's level): 12 were lower by 0.2 to 1.3 eV, and 14 higher by 0.2 to 1.0. So the fastest rate at 250 °C moved over a hundredfold on 17 of 75 faces. Both searches share their potentials and their rules for sites, and can miss the same path. These are calculated steps on ideal slabs, and no forecast of whether or where a film grows, even where the methods agree. A rule that we built on such steps called 22 of 50 published cases of selective deposition rightly (44%), where always saying “no selectivity” gets 25."], "members": [{"member": "AcOH [acetic acid]", "r²SCAN+rVV10": -0.77, "rev-vdW-DF2": -0.6, "optB88-vdW": -0.8, "HSE06-D3(BJ)": -0.76, "ωB97M-V": -0.75}, {"member": "BuPO₃H₂ [butylphosphonic acid]", "r²SCAN+rVV10": -0.69, "rev-vdW-DF2": -0.54, "optB88-vdW": -0.73, "HSE06-D3(BJ)": -0.71, "ωB97M-V": -0.73}, {"member": "BuSH [butanethiol]", "r²SCAN+rVV10": -0.61, "rev-vdW-DF2": -0.51, "optB88-vdW": -0.77, "HSE06-D3(BJ)": -0.73}, {"member": "EtOH [ethanol]", "r²SCAN+rVV10": -0.85, "rev-vdW-DF2": -0.64, "optB88-vdW": -0.86, "HSE06-D3(BJ)": -0.84, "ωB97M-V": -0.74}, {"member": "SiMe₂(NMe₂)₂ [bis(dimethylamino)dimethylsilane]", "r²SCAN+rVV10": -0.77, "rev-vdW-DF2": -0.61, "optB88-vdW": -0.75, "HSE06-D3(BJ)": -0.76}, {"member": "aniline", "r²SCAN+rVV10": -0.9, "rev-vdW-DF2": -0.67, "optB88-vdW": -0.98, "HSE06-D3(BJ)": -0.87}, {"member": "hexyne [3-hexyne]", "r²SCAN+rVV10": -0.73, "rev-vdW-DF2": -0.57, "optB88-vdW": -0.78, "HSE06-D3(BJ)": -0.73}, {"member": "pyridine", "r²SCAN+rVV10": -1.73, "rev-vdW-DF2": -1.61, "optB88-vdW": -1.8, "HSE06-D3(BJ)": -1.5}]}, {"quantity": "the energy of the fastest reaction's top on the full layer, from the reactants, in eV"}, {"quantity": "the whole precursor's adsorption energy on the layer with one molecule missing, in eV", "methods_and_checks": ["Plane-wave PAW DFT on slabs in the DFT code. Learned potentials proposed the structures, r²SCAN+rVV10 converged them, and any other method is a single point on those. Energies have no zero-point terms. Each member has the fastest of its searched reactions, by transition-state theory at 250 °C and 10 Pa, so the sort can change along the series. A product can fall back until its by-product leaves, or until a further step uses it up, which is assumed to take a second. An H atom that splits off an arriving molecule on a metal is assumed not to return. The layer is one packing in a small periodic cell, on an ideal slab, and a missing molecule repeats in every cell. A real layer has a range of gaps, and boundaries and dirt, and can spread aside to make room. A co-reactant can also change it, as by hydrolysing a silane's remaining ligands. So these numbers don't say whether a real film grows. No barrier in a layer has been checked against a measurement. Forty cases on layers were searched again, from another seed and with twice the effort. In r²SCAN+rVV10, 76 bound states moved by 0.06 eV on average (5% of the binding), and three were lower by 0.2 to 0.9 eV. 126 reactions' tops moved by 0.15 eV (13% of their mean distance from the gas's level): 12 were lower by 0.2 to 1.3 eV, and 14 higher by 0.2 to 1.0. So the fastest rate at 250 °C moved over a hundredfold on 17 of 75 faces. Both searches share their potentials and their rules for sites, and can miss the same path. These are calculated steps on ideal slabs, and no forecast of whether or where a film grows, even where the methods agree. A rule that we built on such steps called 22 of 50 published cases of selective deposition rightly (44%), where always saying “no selectivity” gets 25."], "members": [{"member": "AcOH [acetic acid]", "r²SCAN+rVV10": -0.66, "rev-vdW-DF2": -0.5, "optB88-vdW": -0.68, "HSE06-D3(BJ)": -0.68, "ωB97M-V": -0.65}, {"member": "BuPO₃H₂ [butylphosphonic acid]", "r²SCAN+rVV10": -0.68, "rev-vdW-DF2": -0.56, "optB88-vdW": -0.8, "HSE06-D3(BJ)": -0.82, "ωB97M-V": -0.76}, {"member": "BuSH [butanethiol]", "r²SCAN+rVV10": -1.0, "rev-vdW-DF2": -0.82, "optB88-vdW": -1.07, "HSE06-D3(BJ)": -1.04}, {"member": "EtOH [ethanol]", "r²SCAN+rVV10": -0.8, "rev-vdW-DF2": -0.62, "optB88-vdW": -0.88, "HSE06-D3(BJ)": -0.78, "ωB97M-V": -0.74}, {"member": "SiMe₂(NMe₂)₂ [bis(dimethylamino)dimethylsilane]", "r²SCAN+rVV10": -0.76, "rev-vdW-DF2": -0.57, "optB88-vdW": -0.84, "HSE06-D3(BJ)": -0.83}, {"member": "aniline", "r²SCAN+rVV10": -1.09, "rev-vdW-DF2": -0.87, "optB88-vdW": -1.14, "HSE06-D3(BJ)": -1.13}, {"member": "hexyne [3-hexyne]", "r²SCAN+rVV10": -0.72, "rev-vdW-DF2": -0.56, "optB88-vdW": -0.77, "HSE06-D3(BJ)": -0.78}, {"member": "pyridine", "note": "The full layer's own pose binds less well without the missing molecule.", "r²SCAN+rVV10": -1.18, "rev-vdW-DF2": -1.0, "optB88-vdW": -1.18, "HSE06-D3(BJ)": -1.13}]}, {"quantity": "the energy of the fastest reaction's top on the layer with one molecule missing, from the reactants, in eV"}]}